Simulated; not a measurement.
{"formula": "Cs2TiTe2S", "space_group": "C2/m", "property": "orbital make-up of the electronic states", "method": {"name": "r²SCAN+rVV10, with Löwdin's projections of the states", "program": "our DFT code", "known_error": "In our tests on 61 crystals, our DFT code and VASP agreed within 0.05 eV on a centre and 1 point on a share nine times in ten, but another choice of orbitals often changes a share by 10 to 60% of itself, and typically moves a centre by 0.1 eV, or by 0.3 for an early metal's d and 0.7 for a metal's p."}, "notes": ["Our DFT code projects the states on free atoms' orbitals, made orthogonal by Löwdin's method, and our own script averages over energy, so counts and shares are approximate.", "A shell's centre is the mean energy of the middle 80% of its filled states, over all its element's atoms, and its marks are the means around their 10% and 90% points. Its count includes its share of the bonds, so a formally empty shell has one too.", "Energies are from the valence-band top, and states are counted down to −17 eV. A shell may have gaps between its marks, so its centre is a mean and needn't be a level. Weight in a distant band can pull a mark far out, and the centre too.", "The shares of the highest filled and the lowest empty state are means over any states that are degenerate with them. Those within 0.3 eV can differ, since a flatter band nearby can outweigh that state.", "The rest of the states lies in shells that aren't named, such as most elements' outer s, or in no orbital, as between the atoms. Most metals' empty p shells aren't projected on, so their neighbours' counts and shares take in part of that weight.", "The empty d shell of Cs isn't projected on, so the other atoms' shares take in part of that weight.", "These states are calculated without spin–orbit coupling, which would split Cs 5p and Te 5p.", "The remaining notes are on the crystal's structure and ground state.", "Without spin–orbit coupling, a narrow gap in r²SCAN+rVV10 of a compound of Sb, Te, Hg or Tl can be too wide as well as too narrow.", "With spin–orbit coupling a gap in r²SCAN+rVV10 is usually too narrow, so it needn't be nearer the real one than the gap without."], "structure": {"cell": {"a": 15.128, "b": 7.638, "c": 10.854, "beta": 125.99}, "sites": [["Cs", "4i", 0.082, 0, 0.337], ["Cs", "4i", 0.2906, 0, 0.1736], ["Ti", "4i", 0.3944, 0, 0.8321], ["Te", "4i", 0.1994, 0, 0.7581], ["Te", "4i", 0.3955, 0, 0.5979], ["S", "4g", 0, 0.2749, 0]], "relaxed_in": "r²SCAN+rVV10", "starting_structure": "a guess, made by putting other elements into another crystal's structure, and relaxing or resizing it with learned potentials"}, "values": {"filled_shells": {"Cs 5p": {"electrons_per_atom": 6.0, "centre_eV": -7.98, "lower_mark_eV": -8.2, "upper_mark_eV": -7.8}, "Ti 3d": {"electrons_per_atom": 2.7, "centre_eV": -1.78, "lower_mark_eV": null, "upper_mark_eV": -0.7}, "Te 5s": {"electrons_per_atom": 1.8, "centre_eV": -9.59, "lower_mark_eV": -9.8, "upper_mark_eV": -8.5}, "Te 5p": {"electrons_per_atom": 4.9, "centre_eV": -0.87, "lower_mark_eV": -1.7, "upper_mark_eV": -0.2}, "S 3p": {"electrons_per_atom": 4.8, "centre_eV": -2.72, "lower_mark_eV": -3.4, "upper_mark_eV": -1.6}}, "shares_within_0.3_eV_of_the_valence_band_top_percent": {"Te 5p": 85, "S 3p": 8, "Ti 3d": 3, "the rest": 4}, "shares_within_0.3_eV_of_the_conduction_band_bottom_percent": {"Ti 3d": 85, "S 3p": 5, "Te 5p": 3, "the rest": 8}, "shares_of_the_highest_filled_state_percent": {"Te 5p": 83, "S 3p": 10, "Ti 3d": 1, "the rest": 5}, "shares_of_the_lowest_empty_state_percent": {"Ti 3d": 84, "S 3p": 5, "Te 5p": 3, "the rest": 9}}, "ground_state": {"method": "r²SCAN+rVV10", "program": "our DFT code", "energy_above_hull_meV_per_atom": 40, "magnetic_order": "none"}, "notes_on_the_results": {"notes": ["Part of Ti 3d lies far down, among the s bands, which pull its lower mark down to −5.2 eV, so that isn't given as a value.", "The highest energy at which Cs 5p holds most of the states is −7.65 eV, and the next band begins 4.05 eV above that."]}, "run_times": {"this_property": ["Our DFT code, r²SCAN+rVV10 single point with density of states (12 atoms, 4×4×4 k-mesh, 9×9×9 k-mesh for the density of states): 2.2 min on 16 vCPUs (Intel Xeon)."]}}